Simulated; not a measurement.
{"formula": "ScHf2Ir9", "space_group": "P4/mmm", "property": "orbital make-up of the electronic states", "method": {"name": "r²SCAN, with Löwdin's projections of the states", "program": "our DFT code", "known_error": "In our tests on 61 crystals, our DFT code and VASP agreed within 0.05 eV on a centre and 1 point on a share nine times in ten, but another choice of orbitals often changes a share by 10 to 60% of itself, and typically moves a centre by 0.1 eV, or by 0.3 for an early metal's d and 0.7 for a metal's p."}, "notes": ["Our DFT code projects the states on free atoms' orbitals, made orthogonal by Löwdin's method, and our own script averages over energy, so counts and shares are approximate.", "A shell's centre is the mean energy of the middle 80% of its filled states, over all its element's atoms, and its marks are the means around their 10% and 90% points. Its count includes its share of the bonds, so a formally empty shell has one too.", "Energies are from the Fermi level, and states are counted down to −12 eV, or −17 for Sc 3d and Hf 5d. A shell may have gaps between its marks, so its centre is a mean and needn't be a level. Weight in a distant band can pull a mark far out, and the centre too.", "Densities of states are of both spins, and are converged to about 5%, except beside narrow peaks and in dips. Those at the Fermi level are averaged over about 0.1 eV, so beside a steep edge they take in its tail.", "The rest of the states lies in shells that aren't named, such as most elements' outer s, or in no orbital, as between the atoms. Most metals' empty p shells aren't projected on, so their neighbours' counts and shares take in part of that weight.", "The d shell of Sc is wide enough to take in part of the neighbours' states, so its weight in the filled states and at the Fermi level can be too high.", "These states are calculated without spin–orbit coupling, which would split Hf 5d and Ir 5d."], "structure": {"cell": {"a": 3.936, "c": 11.794}, "sites": [["Sc", "1a", 0, 0, 0], ["Hf", "2g", 0, 0, 0.3321], ["Ir", "1c", 0.5, 0.5, 0], ["Ir", "2e", 0, 0.5, 0.5], ["Ir", "2h", 0.5, 0.5, 0.3332], ["Ir", "4i", 0, 0.5, 0.1663]], "relaxed_in": "r²SCAN", "starting_structure": "a guess, made by putting other elements into another crystal's structure, and relaxing or resizing it with learned potentials"}, "values": {"filled_shells": {"Sc 3d": {"electrons_per_atom": 2.0, "centre_eV": -2.63, "lower_mark_eV": -5.5, "upper_mark_eV": -0.3}, "Hf 5d": {"electrons_per_atom": 3.1, "centre_eV": -3.34, "lower_mark_eV": -6.0, "upper_mark_eV": -0.6}, "Ir 5d": {"electrons_per_atom": 7.9, "centre_eV": -2.99, "lower_mark_eV": -5.5, "upper_mark_eV": -0.8}}, "states_at_the_fermi_level_per_eV_per_atom": 0.91, "mean_states_per_eV_per_atom_in_ranges_from_the_fermi_level": {"−1.5 to 0 eV": 1.13, "−0.3 to 0 eV": 1.1, "0 to 0.3 eV": 0.66, "0 to 1.5 eV": 0.46}, "shares_at_the_fermi_level_percent": {"Ir 5d": 70, "Hf 5d": 9, "Sc 3d": 5, "the rest": 16}, "states_at_the_fermi_level_per_eV_per_atom_of_its_element": {"Sc 3d": 0.54, "Hf 5d": 0.48, "Ir 5d": 0.84}}, "ground_state": {"method": "r²SCAN", "program": "our DFT code", "energy_above_hull_meV_per_atom": 9, "magnetic_order": "none"}, "notes_on_the_results": {"notes": ["Within 1.5 eV of the Fermi level the density of states, per eV and atom and averaged over about 0.1 eV, is highest (1.57) at −1.00 eV. Within 1.5 eV of the Fermi level it is lowest (0.32) at +0.85 eV."]}, "run_times": {"this_property": ["Our DFT code, r²SCAN single point with density of states (12 atoms, 243 k-points, 1,734-point k-mesh for the density of states): 22 s on 16 vCPUs (AMD EPYC)."]}}